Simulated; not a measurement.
{"material": "amorphous Si₁₇Se₆₈.₁Te₁₄.₉", "family": "chalcogenide glasses", "design": {"Ge": 0, "As": 0, "Sb": 0, "Si": 17, "Ga": 0, "chalcogens": {"Se": 82, "Te": 18}}, "nominal_atomic_percent": {"Si": 17, "Se": 68.06, "Te": 14.94}, "method": "One small cell of this glass, which a learned potential quenched from the melt. r²SCAN-D3 in the DFT code relaxed the atoms without spin, in a cell whose volume the potential had set, and HSE06 was run on the result. A gap lies between a cell's highest filled and lowest empty levels at Γ. The gap without tail states leaves about four orbitals per hundred atoms out of each band. The formation energy is from the elements' crystals, with no correction. The quench is many orders of magnitude faster than any real melt's, and the glass has no hydrogen or pores, so a deposited film may be denser or lighter. This composition may crystallise or unmix when it is really melted. In tests r²SCAN-D3 lowered the potential's resting cells by 20 to 75 meV/atom, so the potential's structures are approximate.", "check_against_measurements": "None of these values has been checked against measurements.", "atoms_in_the_cell": {"Se": 55, "Si": 14, "Te": 12}, "shows_crystalline_order": false, "formation_energy_ev_per_atom": -0.178, "r2scan_gap_ev": 1.164, "r2scan_gap_without_tail_states_ev": 1.604, "hse06_gap_ev": 1.695, "hse06_gap_without_tail_states_ev": 2.182, "relaxation": {"converged": true, "steps": 20, "energy_change_ev": -2.876, "largest_force_left_ev_per_angstrom": 0.046}, "structure_from_the_learned_potential": {"cubic_cell_side_angstrom": 13.868, "positions_angstrom": {"Se": [[13.195, 5.754, 1.562], [8.254, 7.568, 10.408], [3.872, 5.524, 12.211], [0.636, 4.227, 4.778], [12.735, 11.103, 13.403], [3.958, 1.769, 3.406], [5.283, 1.717, 6.959], [10.542, 0.918, 7.863], [13.513, 2.421, 3.627], [3.363, 7.564, 8.992], [6.113, 3.198, 0.491], [7.731, 4.429, 8.169], [3.922, 11.3, 3.712], [9.674, 1.621, 13.798], [0.683, 9.498, 10.798], [0.601, 5.702, 10.133], [13.698, 0.547, 0.476], [4.736, 10.476, 7.274], [13.493, 12.067, 7.991], [4.671, 9.107, 4.114], [5.035, 1.695, 12.864], [0.489, 1.694, 8.65], [6.582, 9.949, 1.031], [3.873, 3.897, 9.012], [10.471, 0.179, 5.602], [10.313, 12.281, 2.175], [7.174, 7.868, 6.88], [10.674, 6.716, 8.024], [6.657, 13.631, 1.939], [4.849, 13.26, 9.735], [1.349, 13.068, 11.223], [7.265, 2.904, 3.95], [10.674, 3.714, 13.526], [3.828, 12.383, 13.598], [4.489, 4.98, 5.452], [10.207, 11.744, 6.051], [5.664, 6.353, 1.894], [0.064, 2.6, 13.159], [13.787, 8.474, 7.538], [1.913, 3.379, 0.485], [7.494, 12.723, 12.486], [10.953, 10.087, 9.715], [13.5, 10.386, 4.719], [1.962, 5.614, 13.66], [8.167, 11.196, 5.04], [3.263, 8.888, 0.535], [0.764, 8.602, 3.704], [11.802, 0.003, 10.976], [5.292, 9.819, 11.364], [12.615, 5.54, 5.342], [11.688, 6.921, 11.729], [10.494, 11.779, 13.76], [6.559, 13.646, 6.249], [7.761, 11.404, 9.101], [10.243, 7.564, 13.494]], "Si": [[10.484, 7.851, 10.0], [13.652, 13.624, 9.672], [6.278, 11.818, 10.792], [5.758, 13.572, 13.715], [13.157, 10.059, 9.082], [4.795, 10.326, 13.534], [5.029, 8.542, 1.931], [8.413, 6.621, 8.354], [5.985, 1.892, 2.366], [5.22, 2.857, 4.975], [1.124, 7.784, 9.352], [13.329, 13.111, 12.492], [2.881, 5.636, 10.131], [5.955, 12.261, 7.992]], "Te": [[11.203, 5.503, 3.212], [6.111, 4.448, 10.163], [3.025, 11.924, 6.007], [3.543, 5.552, 3.135], [0.729, 0.374, 4.774], [10.361, 0.988, 2.33], [8.884, 5.473, 0.205], [13.866, 12.291, 2.999], [8.356, 6.918, 4.8], [13.246, 8.29, 1.589], [9.098, 9.259, 3.581], [12.207, 2.815, 7.86]]}}, "structure_relaxed_by_dft": {"cubic_cell_side_angstrom": 13.868, "positions_angstrom": {"Se": [[12.905, 5.568, 1.878], [8.298, 7.896, 10.408], [4.121, 6.037, 12.155], [13.384, 4.107, 5.163], [13.311, 11.462, 0.029], [4.003, 1.586, 3.189], [5.101, 1.819, 6.881], [10.187, 0.343, 7.988], [13.026, 1.877, 4.424], [3.514, 7.491, 8.715], [6.035, 3.265, 0.416], [8.061, 4.519, 8.512], [4.737, 11.363, 3.813], [9.434, 1.708, 13.837], [0.954, 9.371, 10.922], [0.91, 5.609, 10.067], [13.721, 1.16, 0.396], [4.353, 10.662, 7.416], [13.712, 11.987, 8.189], [5.089, 9.04, 4.074], [4.85, 1.662, 13.032], [0.129, 1.67, 8.599], [6.7, 9.77, 0.748], [4.105, 3.746, 9.291], [10.802, 13.326, 5.794], [10.654, 13.05, 2.513], [7.137, 7.896, 6.939], [10.702, 7.002, 7.956], [7.042, 13.787, 1.758], [4.904, 13.581, 9.742], [1.558, 13.25, 11.277], [7.166, 2.94, 3.965], [10.217, 3.534, 12.696], [3.993, 12.446, 13.82], [4.119, 4.881, 5.267], [10.258, 11.115, 6.277], [5.608, 6.33, 1.772], [0.154, 2.94, 12.739], [13.806, 8.461, 7.704], [1.902, 3.754, 0.318], [7.517, 12.653, 12.329], [11.159, 10.178, 10.015], [13.099, 10.804, 3.973], [2.188, 5.96, 13.592], [8.497, 10.625, 4.727], [3.247, 9.08, 0.644], [0.515, 8.879, 3.618], [11.932, 13.729, 11.215], [4.996, 9.978, 11.222], [11.198, 4.814, 5.266], [11.658, 6.741, 11.625], [11.021, 11.962, 0.501], [6.364, 13.78, 6.198], [7.461, 11.322, 8.876], [10.252, 7.284, 13.426]], "Si": [[10.544, 7.976, 10.027], [13.718, 13.617, 9.8], [6.159, 11.882, 10.66], [5.921, 13.608, 13.66], [13.339, 10.037, 9.315], [4.813, 10.35, 13.455], [5.116, 8.553, 1.867], [8.469, 6.787, 8.412], [6.066, 1.915, 2.27], [5.022, 2.821, 4.826], [1.343, 7.752, 9.349], [13.645, 13.383, 12.687], [3.194, 5.668, 10.072], [5.689, 12.432, 7.918]], "Te": [[10.523, 5.256, 2.736], [6.371, 4.391, 10.396], [2.848, 11.484, 5.507], [3.448, 5.513, 2.865], [1.091, 0.322, 5.328], [10.561, 1.804, 2.292], [8.513, 5.394, 13.336], [0.783, 12.685, 3.052], [7.945, 6.582, 4.944], [13.416, 7.983, 1.409], [9.463, 8.588, 3.609], [11.507, 2.395, 8.306]]}}, "run_times": ["a learned potential's quench at 0.5 K/ps in LAMMPS, 4 melts to a run, 4 runs (400 to 401 atoms): 5,250 to 6,535 s each on 4 vCPUs (AMD EPYC).", "a learned potential's quench of 6 small cells in LAMMPS (81 atoms): 289 s on 4 vCPUs (AMD EPYC).", "r²SCAN-D3 relaxation, 6 runs (79 to 81 atoms): 166 to 1,282 s each on 16 vCPUs (AMD EPYC, Intel Xeon).", "r²SCAN-D3 single point, 6 runs (79 to 81 atoms): 9 to 15 s each on 16 vCPUs (AMD EPYC).", "HSE06 single point, 6 runs (79 to 81 atoms): 33 to 86 s each on 16 vCPUs (AMD EPYC, Intel Xeon)."]}